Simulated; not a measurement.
{"formula": "Ag2RhGa", "space_group": "P4/mmm", "property": "orbital make-up of the electronic states", "method": {"name": "r²SCAN, with Löwdin's projections of the states", "program": "our DFT code", "known_error": "In our tests on 61 crystals, our DFT code and VASP agreed within 0.05 eV on a centre and 1 point on a share nine times in ten, but another choice of orbitals often changes a share by 10 to 60% of itself, and typically moves a centre by 0.1 eV, or by 0.3 for an early metal's d and 0.7 for a metal's p."}, "notes": ["Our DFT code projects the states on free atoms' orbitals, made orthogonal by Löwdin's method, and our own script averages over energy, so counts and shares are approximate.", "A shell's centre is the mean energy of the middle 80% of its filled states, over all its element's atoms, and its marks are the means around their 10% and 90% points. Its count includes its share of the bonds, so a formally empty shell has one too.", "Energies are from the Fermi level, and states are counted down to −12 eV, or −17 for Ga 4s and Ga 4p. A shell may have gaps between its marks, so its centre is a mean and needn't be a level. Weight in a distant band can pull a mark far out, and the centre too.", "Densities of states are of both spins, and are converged to about 5%, except beside narrow peaks and in dips. Those at the Fermi level are averaged over about 0.1 eV, so beside a steep edge they take in its tail.", "The rest of the states lies in shells that aren't named, such as most elements' outer s, or in no orbital, as between the atoms. Most metals' empty p shells aren't projected on, so their neighbours' counts and shares take in part of that weight."], "structure": {"cell": {"a": 3.797, "c": 4.308}, "sites": [["Ag", "2e", 0, 0.5, 0.5], ["Rh", "1a", 0, 0, 0], ["Ga", "1c", 0.5, 0.5, 0]], "relaxed_in": "r²SCAN", "starting_structure": "a guess, made by putting other elements into a known structure and scaling its cell"}, "values": {"filled_shells": {"Ag 4d": {"electrons_per_atom": 9.8, "centre_eV": -5.1, "lower_mark_eV": -6.4, "upper_mark_eV": -3.2}, "Rh 4d": {"electrons_per_atom": 8.6, "centre_eV": -2.0, "lower_mark_eV": -4.6, "upper_mark_eV": -0.8}, "Ga 4s": {"electrons_per_atom": 1.3, "centre_eV": -6.8, "lower_mark_eV": -8.8, "upper_mark_eV": -2.0}, "Ga 4p": {"electrons_per_atom": 2.2, "centre_eV": -3.91, "lower_mark_eV": -6.6, "upper_mark_eV": -1.1}}, "states_at_the_fermi_level_per_eV_per_atom": 0.21, "mean_states_per_eV_per_atom_in_ranges_from_the_fermi_level": {"−1.5 to 0 eV": 0.65, "−0.3 to 0 eV": 0.21, "0 to 0.3 eV": 0.2, "0 to 1.5 eV": 0.34}, "shares_at_the_fermi_level_percent": {"Rh 4d": 40, "Ga 4p": 24, "Ga 4s": 8, "Ag 4d": 6, "the rest": 23}, "states_at_the_fermi_level_per_eV_per_atom_of_its_element": {"Ag 4d": 0.024, "Rh 4d": 0.34, "Ga 4s": 0.068, "Ga 4p": 0.2}}, "ground_state": {"method": "r²SCAN", "program": "our DFT code", "energy_above_hull_meV_per_atom": 231, "magnetic_order": "none"}, "repeats": [{"of": "the analysis of the shells", "report": ["Our own script projected VASP's r²SCAN states of our DFT code's structure on free atoms' orbitals, made orthogonal by Löwdin's method, so counts and shares are approximate.", "Filled states per atom, of the shells that this analysis covers, with their centre, and in brackets their mean energies around the 10% and the 90% mark: Ag 4d, 9.8 electrons at −5.10 eV (−6.42 to −3.22); Rh 4d, 8.6 electrons at −2.00 eV (−4.65 to −0.81); Ga 4s, 1.3 electrons at −6.81 eV (−8.80 to −2.03); Ga 4p, 2.2 electrons at −3.93 eV (−6.59 to −1.14).", "Energies are from the Fermi level, and states are counted down to −12 eV, or −17 for Ga 4s and Ga 4p. A shell may have gaps between its marks, and a little weight in a distant band can pull either one far out."]}, {"of": "the analysis of the Fermi level", "report": ["Our own script projected VASP's r²SCAN states of our DFT code's structure on free atoms' orbitals, made orthogonal by Löwdin's method, so counts and shares are approximate.", "States at the Fermi level, per eV and per atom of each element: Ag 4d 0.024, Rh 4d 0.331, Ga 4s 0.065 and Ga 4p 0.200. So the states there are 6% Ag 4d, 40% Rh 4d, 8% Ga 4s, 24% Ga 4p and 22% in other orbitals.", "All the states, of both spins, per eV and atom: 0.207 at the Fermi level. Below it they average 0.214 over 0.3 eV and 0.651 over 1.5 eV, and above it 0.197 and 0.342.", "Within 1.5 eV of the Fermi level, and averaged over about 0.1 eV, that density is highest (1.22) at −1.40 eV, and stays above half of that from −2.83 to −0.63 eV, which reaches beyond those 1.5 eV. It is lowest (0.19) at +0.20 eV."]}], "notes_on_the_results": {"notes": ["Within 1.5 eV of the Fermi level the density of states, per eV and atom and averaged over about 0.1 eV, is highest (1.22) at −1.40 eV. It stays above half of that from −2.83 to −0.63 eV, which reaches beyond those 1.5 eV. Within 1.5 eV of the Fermi level it is lowest (0.20) at +0.20 eV."]}, "run_times": {"this_property": ["Our DFT code, r²SCAN single point with density of states (4 atoms, 648 k-points, 4,335-point k-mesh for the density of states): 21 s on 4 vCPUs (AMD EPYC)."]}}